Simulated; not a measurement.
{"formula": "CaTcF6", "space_group": "R-3", "property": "magnetic ground state among collinear orders", "method": {"name": "r²SCAN", "program": "dft", "known_error": "On insulators without a U in our tests, it told rightly whether a magnet has a net moment or is an antiferromagnet in 124 of 135, missed measured ordered moments by 0.4 μB on average, and gave an order to 9 of 22 that really have none. Its competing phases and elements may have used any of our builds. Put on one zero, their energies agreed within 0.13 meV per atom in nine of ten, but about one magnetic run in fifty ended in another state."}, "notes": ["The moments are spins alone, and a site's is that within a sphere whose radius is about 0.4 of its atom's shortest bond. That holds only a third to three quarters of a 4d or 5d ion's spin."], "caution": "Some of these results are doubtful; see the notes after them.", "structure": {"cell": {"a": 5.49, "c": 14.711}, "sites": [["Ca", "3a", 0, 0, 0], ["Tc", "3b", 0, 0, 0.5], ["F", "18f", 0.0279, 0.4018, 0.2434]], "relaxed_in": "r²SCAN", "starting_structure": "a guess, made by putting other elements into another crystal's structure, and relaxing or resizing it with learned potentials"}, "values": {"magnetic_order": "antiferromagnetic", "kind_of_order_is_decided_in_this_method": true, "net_moment_μB_per_formula_unit": 0.0, "site_moments_μB": {"Tc": [1.74, -1.74], "F": [0.07, -0.07]}, "list_of_orders": [{"order": "the ground state's order (spins opposed in none of the Tc–Tc pairs at 5.49 Å and all at 5.84 Å)", "energy_meV_per_magnetic_atom": -0.6}, {"order": "spins opposed in 2/3 of the Tc–Tc pairs at 5.49 Å and 2/3 at 5.84 Å", "energy_meV_per_magnetic_atom": -0.4}, {"order": "spins opposed in 2/3 of the Tc–Tc pairs at 5.49 Å and 1/3 at 5.84 Å", "energy_meV_per_magnetic_atom": -0.3}, {"order": "parallel spins", "energy_meV_per_magnetic_atom": 0}]}, "ground_state": {"method": "r²SCAN", "program": "dft", "energy_above_hull_meV_per_atom": 0}, "notes_on_the_results": {"notes": ["By their coarse meshes of k-points, the list's energies can be several meV off.", "The lowest orders that were compared lie within 1 meV per magnetic atom of each other, so in this method the crystal would order only below about 10 K, if at all, unless other pairs of spins couple more strongly.", "Spins are parallel out to 5.49 Å, and opposed in all of the Tc–Tc pairs at 5.84 Å and in all at 8.01 Å. The spins form alternating (001) layers, 4.9 Å apart.", "This is the lowest state found from five collinear starts. The list's distances and energies, per Tc, are from rougher runs with fewer k-points, on the structure relaxed from parallel spins. With the full k-points, and relaxed only where that promised a gain, this state lies 0.6 meV per Tc below parallel spins. Relaxing this order promised next to no gain, so its structure is the one to which the parallel start relaxed. The list leaves out the state without moments, which lies at +2171.", "Without a U, the gap in r²SCAN of a compound with moments on an open d shell can be several times too narrow."]}}